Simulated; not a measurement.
{"material": "R-3 ZnPdF₆(01-12) on Pm-3m SrMnO₃(111)", "family": "junctions of semiconductors and insulators", "design": {"substrate": "SrMnO3", "film": "ZnPdF6", "fit": 1}, "method": "One abrupt interface between two stoichiometric slabs in vacuum, at 0 K, with the film strained to the substrate. Indices are on the axes of each space group's standard setting. Each crystal was relaxed beforehand in r²SCAN+rVV10 in VASP. The learned potential PET-MAD ranked its faces and endings, and with D3 chose the arrangement, and but for magnetic metals and some other magnets set the film's thinning and inner displacements and each slab's far face, which DFT holds as they are. r²SCAN+rVV10 in our DFT code (PAW, 480 eV, dipole correction) relaxed up to 6 Å on each side of the interface, and the same atoms of each slab alone, for up to three pairs of endings. The values are those of the pair with the highest work of separation less the cost of its two cuts, which is the potential's less what the bare slabs gain in DFT. Band edges are those of the unstrained bulk crystals in HSE06, plus any spin–orbit shift from r²SCAN in VASP, lined up by the atoms' potentials in each slab's middle, and followed to the interface along any field there.", "check_against_measurements": {"summary": "The valence offsets were compared with published measurements on 103 pairs, whatever face was measured, and the conduction offsets on 40, many of them derived from measured gaps. They were 0.91 and 0.93 eV off (root mean square). Half of the valence offsets were within 0.38 eV, but 19 missed by over 1 eV, and the worst by 3.9 eV. Sorted afterwards, those with a face that is said to be made neutral by a partly filled plane, or with a warning of a field, did no better than predicting no change, and those with a gap of over 6 eV were about 1.2 eV off. The work and the dipole are unchecked. About a fifth of the library was added after this comparison: most of its magnets, ordered alloys and semimetals, every crystal of over 24 atoms, and those with Pr, Nd or a noble gas.", "properties": {"valence offset": {"bar": "missed, with a mean error in a change of 0.92 eV, against a bar of 0.35 and 1.76 for predicting no change", "least_change_taken_as_resolved": "0.95 eV"}, "conduction offset": {"bar": "missed, with a mean error in a change of 0.70 eV, against a bar of 0.35 and 1.42 for predicting no change", "least_change_taken_as_resolved": "0.95 eV"}}}, "known_limit": "Our DFT code often warns that a k-mesh, which is shifted off Γ, lacks the crystal's symmetry. For 107 bulk crystals with that warning, the HSE06 gaps were within 0.1 eV of VASP's. Its effect on the slabs is untested.", "warnings": ["HSE06 can miss a magnet's gap by over 1 eV. It makes those of iron(III)'s and chromium(III)'s oxides too wide, and those of manganese(II)'s compounds too narrow.", "Nothing tests how far the two crystals would react in time, or whether this interface could be grown. Other faces, endings or oxygen contents can give very different values."], "caution": "Some of these results are doubtful; see the notes after them.", "substrate": {"formula": "SrMnO3", "space_group": "Pm-3m", "lattice_lengths_A": [3.789, 3.789, 3.789], "face": "(111)", "cells_in_the_ending": 2, "outer_planes_before_relaxing": "O₂, Mn₂ at 1.1 Å, Sr₂O₆ at 2.2 Å", "on_the_relaxed_bare_face": "each element's outermost atom lies at a depth of 0.0 Å for O, 0.2 Å for Sr and 1.5 Å for Mn", "space_group_note": "The group is that without the spins. The cell was relaxed in a magnetic order of lower symmetry.", "hse06_gap_eV": 1.95, "r2scan_rvv10_gap_without_spin_orbit_coupling_eV": 0.97, "spin_orbit_coupling_included": false, "bare_ionisation_energy_eV": 5.6, "bare_electron_affinity_eV": 3.65}, "film": {"formula": "ZnPdF6", "space_group": "R-3", "lattice_lengths_A": [4.864, 4.864, 13.649], "face": "(01-12)", "cells_in_the_ending": 1, "outer_planes_before_relaxing": "F, F₂ at 1.2 Å, ZnPd at 1.7 Å, F₂ at 2.3 Å (the cut goes through a plane of F₂, and leaves it partly filled, with F)", "on_the_relaxed_bare_face": "each element's outermost atom lies at a depth of 0.0 Å for F, 1.7 Å for Pd and 1.9 Å for Zn", "note": "The lattice lengths are the unstrained crystal's, and the bare levels the strained film's.", "hse06_gap_eV": 3.9, "r2scan_rvv10_gap_without_spin_orbit_coupling_eV": 2.19, "spin_orbit_coupling_included": true, "bare_ionisation_energy_eV": 11.08, "bare_electron_affinity_eV": 7.18}, "fit": "2 cells of ZnPdF₆(01-12) on 2 of SrMnO₃(111), with [01-1-1] along [01-1], in 49.7 Å² and 206 atoms; the film is strained by +0.2% and −4.6% in the plane and +1.1% along its normal", "values": {"valence_offset_eV": -2.14, "conduction_offset_eV": -0.19, "work_of_separation_J_per_m2": 1.67, "shortest_distance_across_A": 1.94, "interface_dipole_eV": 3.34, "alignment": "staggered (type II), with the lower conduction edge in ZnPdF₆ and the higher valence edge in SrMnO₃"}, "standard_errors": {"valence_offset_eV": 0.06, "conduction_offset_eV": 0.06, "interface_dipole_eV": 0.06}, "definitions": {"valence_offset_eV": "The film's valence edge less the substrate's.", "conduction_offset_eV": "The film's conduction edge less the substrate's.", "work_of_separation_J_per_m2": "The energy to part the interface into two relaxed slabs, with the film still strained.", "shortest_distance_across_A": "The shortest distance between an atom of the substrate and one of the film.", "interface_dipole_eV": "How far joining raises the film's levels against the substrate's, from where a common vacuum level puts them.", "standard_errors": "Rough allowances for tied endings, a field in a slab, charge in r²SCAN's bands or a semimetal's gap on the k-mesh. They aren't statistical, and leave out the method's own error."}, "search": ["the learned potential PET-MAD, with D3's dispersion, relaxed 64 placings of 2 pairs of endings, and has a work of separation of 1.40 J/m² for this one", "SrMnO₃(111) is made neutral by a partly filled outer plane, and ends, before relaxing and in 2 cells of its face, in O₂, Mn₂ at 1.1 Å, Sr₂O₆ at 2.2 Å", "ZnPdF₆ ends, before relaxing and in one cell of its face, in F, F₂ at 1.2 Å, ZnPd at 1.7 Å, F₂ at 2.3 Å (the cut goes through a plane of F₂, and leaves it partly filled, with F)", "the potential has no spin, and was given Ge in place of Mn"], "other_endings": ["in the same DFT with SrMnO₃ ending in Sr₂O₄, Mn₂ at 1.1 Å, Sr₂O₆ at 2.2 Å, which ranks 0.78 J/m² behind: valence offset −1.18 eV, conduction offset +0.77 eV, dipole +4.30 eV and work of separation 1.17 J/m², with a bare ionisation energy of 5.61 eV for SrMnO₃ and F–Sr nearest across (its joined cell's furthest atom, of Sr, moved 0.95 Å; less sure, for next to no gap in the joined cell, states deep in a bare slab's gap, a rearranged bare slab and an unsettled relaxation)"], "bonding": "shortest distance across 1.94 Å (Zn–O, the film's atom first); contacts within 1.17 times their covalent radii and 0.7 Å of both atoms' shortest: Zn–O 4.0 per nm² at 1.94 Å, F–Mn 4.0 per nm² at 2.00–2.02 Å, F–Sr 4.0 per nm² at 2.50–2.51 Å", "magnetism": ["bulk SrMnO₃ is antiferromagnetic, with 2.7 µB on Mn, which came lowest from 4 collinear starts in VASP's r²SCAN before it was relaxed, by 11 meV for each magnetic atom; longer and non-collinear orders weren't tried, and the real crystal's may differ", "in our DFT code's spheres, which differ from VASP's, its magnetic atoms nearest the interface have 2.1 µB on Mn, against 1.4 to 2.0 µB on Mn at the bare face; inside the slab they have 2.4 µB on Mn", "SrMnO₃'s cells are counted as magnetic ones, and its slab's moments needn't cancel", "SrMnO₃'s edges leave out spin–orbit coupling", "with spins started as in the bulk, the joined cell has −6.0 µB, and its parts −4.0"], "moments_of_the_structures_atoms_bohr_magnetons": [-0.0, -0.05, -0.05, -0.0, -0.06, -0.01, -2.05, -2.3, 0.11, -0.05, -0.07, -0.0, -0.06, 0.06, 0.06, -0.0, 2.19, 2.27, -0.0, 0.05, -0.0, 0.01, 0.0, -0.01, 0.02, 0.01, -2.41, -2.39, -0.0, -0.0, -0.0, 0.0, -0.01, -0.01, 0.0, -0.0, 2.38, 2.38, -0.0, 0.0, 0.0, 0.0, -0.0, 0.0, 0.0, 0.0, -2.39, -2.38, -0.0, -0.0, -0.0, 0.0, -0.0, -0.0, -0.0, -0.0, 2.38, 2.38, 0.0, 0.0, 0.0, 0.0, 0.0, 0.0, 0.0, 0.0, -2.38, -2.38, -0.0, 0.0, -0.0, -0.0, -0.0, -0.0, 0.0, -0.0, 2.38, 2.38, -0.0, 0.01, 0.0, 0.0, -0.0, 0.01, 0.01, 0.0, -2.35, -2.35, 0.02, -0.01, -0.03, -0.0, 0.02, -0.03, -0.01, -0.0, 2.28, 2.28, -0.0, -0.04, -0.01, 0.04, -0.0, -0.04, 0.03, -0.01, -2.12, -2.14, -0.06, -0.06, -0.0, -0.0, -0.0, -0.0, -0.0, -0.0, -0.0, -0.0, -0.0, -0.0, -0.0, -0.0, -0.0, -0.0, -0.0, -0.0, -0.0, -0.0, -0.0, -0.0, -0.0, -0.0, -0.0, 0.0, -0.0, -0.0, -0.0, -0.0, -0.0, -0.0, -0.0, 0.0, -0.0, -0.0, -0.0, -0.0, -0.0, -0.0, -0.0, 0.0, -0.01, -0.0, -0.01, -0.0, -0.07, 0.0, 0.0, -0.0, -0.0, -0.0, -0.0, -0.0, -0.0, -0.0, -0.0, -0.0, -0.0, -0.0, -0.0, -0.0, -0.0, -0.0, -0.0, -0.0, -0.0, -0.0, -0.0, -0.0, -0.0, -0.0, -0.0, 0.0, -0.0, -0.0, -0.0, -0.0, -0.0, -0.0, -0.0, 0.0, -0.0, -0.0, -0.0, -0.0, -0.0, -0.0, 0.0, 0.0, -0.02, -0.01, 0.0, -0.0, -0.09, 0.0, 0.0, -0.01], "structure": {"cell_A": [[2.679, 4.64, 0.0], [-8.037, 4.64, 0.0], [0.0, 0.0, 60.48]], "symbols": "Sr O O Sr O O Mn Mn O O O Sr O O O Sr Mn Mn Sr O O O Sr O O O Mn Mn O O O Sr O O O Sr Mn Mn Sr O O O Sr O O O Mn Mn O O O Sr O O O Sr Mn Mn Sr O O O Sr O O O Mn Mn O O O Sr O O O Sr Mn Mn Sr O O O Sr O O O Mn Mn O O O Sr O O O Sr Mn Mn Sr O O O Sr O O O Mn Mn O O F F F Zn Pd F F F F F F Zn Pd F F F F F F Zn Pd F F F F F F Zn Pd F F F F F F Zn Pd F F F F F F Zn Pd F F F F F F Zn Pd F F F F F F Zn Pd F F F F F F Zn Pd F F F F F F Zn Pd F F F F F F Zn Pd F F F F F F Zn Pd F F F", "substrate_atoms": 110, "positions_from_the_learned_potential_A": [[-0.2, 0.28, 7.52], [0.03, 4.68, 7.67], [-1.34, 2.37, 7.67], [-2.44, 4.54, 7.48], [-4.18, 2.43, 7.67], [-5.83, 6.07, 7.23], [-5.38, 6.21, 8.86], [-2.77, 1.64, 8.42], [-1.24, 0.77, 9.87], [-5.22, 7.86, 9.47], [-6.65, 5.49, 9.86], [-0.08, 3.2, 9.69], [-3.94, 5.4, 9.48], [-2.68, 3.12, 9.85], [-1.34, 5.43, 9.86], [-5.25, 3.05, 9.79], [-0.02, 0.05, 10.92], [-2.62, 4.62, 10.88], [-5.37, 6.19, 12.08], [-4.05, 8.48, 11.94], [0.01, 1.52, 12.08], [1.35, 3.79, 11.95], [-2.65, 1.54, 11.92], [-1.34, 3.87, 12.04], [-2.74, 6.2, 11.96], [-4.07, 3.92, 11.95], [-5.36, 3.09, 13.09], [-0.0, 3.09, 13.09], [1.34, 2.32, 14.18], [-5.36, 4.64, 14.18], [-4.02, 6.96, 14.18], [-8.04, 4.64, 14.18], [-4.02, 2.32, 14.18], [-0.0, 4.64, 14.18], [-1.34, 2.32, 14.18], [-2.68, 4.64, 14.18], [-5.36, 6.19, 15.28], [-2.68, 1.55, 15.28], [-5.36, 3.09, 16.37], [-4.02, 5.41, 16.37], [-5.36, 7.73, 16.37], [-6.7, 5.41, 16.37], [-0.0, 3.09, 16.37], [1.34, 5.41, 16.37], [-2.68, 3.09, 16.37], [-1.34, 5.41, 16.37], [-2.68, 4.64, 17.47], [0.0, 0.0, 17.47], [-6.7, 3.87, 18.56], [-2.68, 6.19, 18.56], [-4.02, 3.87, 18.56], [-5.36, 6.19, 18.56], [-1.34, 3.87, 18.56], [0.0, 1.55, 18.56], [1.34, 3.87, 18.56], [-2.68, 1.55, 18.56], [-5.36, 3.09, 19.65], [-0.0, 3.09, 19.65], [-2.68, 4.64, 20.75], [-4.02, 2.32, 20.75], [-5.36, 4.64, 20.75], [-4.02, 6.96, 20.75], [0.0, 0.0, 20.75], [1.34, 2.32, 20.75], [-0.0, 4.64, 20.75], [-1.34, 2.32, 20.75], [-2.68, 1.55, 21.84], [-5.36, 6.19, 21.84], [-4.02, 5.41, 22.93], [-2.68, 3.09, 22.93], [-1.34, 5.41, 22.93], [-5.36, 3.09, 22.93], [-1.34, 0.77, 22.93], [-5.36, 7.73, 22.93], [-6.7, 5.41, 22.93], [-0.0, 3.09, 22.93], [-2.68, 4.64, 24.03], [0.0, 0.0, 24.03], [-2.68, 1.55, 25.12], [-1.34, 3.87, 25.12], [-2.68, 6.19, 25.12], [-4.02, 3.87, 25.12], [-5.36, 6.19, 25.12], [-6.7, 3.87, 25.12], [0.0, 1.55, 25.12], [1.34, 3.87, 25.12], [-0.02, 3.1, 26.26], [-5.37, 3.11, 26.26], [-1.41, 6.96, 27.41], [-0.12, 4.65, 27.34], [-1.38, 2.25, 27.21], [-2.69, 4.63, 27.26], [1.32, 2.4, 27.41], [-5.33, 4.72, 27.2], [-4.08, 7.06, 27.34], [0.0, 0.01, 27.25], [-0.01, 6.18, 28.45], [-5.35, 6.19, 28.44], [0.01, 3.03, 29.69], [1.37, 5.34, 29.35], [-2.5, 3.12, 29.36], [-1.29, 5.41, 29.74], [-5.31, 3.12, 29.73], [-3.95, 5.4, 29.35], [-5.3, 7.69, 29.76], [-6.65, 5.27, 29.35], [-0.03, 0.06, 30.42], [-2.74, 4.63, 30.43], [0.21, 1.25, 31.61], [-3.68, 3.81, 31.61], [-2.34, 5.97, 53.25], [-4.01, 7.85, 52.15], [-5.99, 5.9, 52.16], [-5.27, 4.27, 51.35], [-1.82, 5.4, 51.55], [-4.31, 2.59, 50.97], [-3.64, 5.29, 50.97], [-5.31, 7.12, 49.75], [-5.99, 4.44, 49.54], [-3.6, 3.9, 48.46], [-2.93, 6.65, 48.43], [-2.04, 4.97, 47.88], [-5.41, 3.82, 47.82], [-5.19, 5.63, 47.24], [-4.54, 8.4, 47.23], [-4.88, 3.24, 46.08], [-2.8, 5.16, 45.96], [-4.49, 6.95, 44.81], [-6.51, 5.09, 44.79], [-5.63, 3.42, 44.21], [-2.28, 4.58, 44.21], [-2.08, 6.39, 43.62], [-4.1, 4.52, 43.61], [-5.78, 6.32, 42.45], [-3.71, 8.24, 42.34], [-4.05, 3.07, 41.19], [-3.39, 5.85, 41.17], [-2.51, 4.18, 40.59], [-3.19, 7.66, 40.58], [-5.66, 4.83, 40.0], [-5.0, 7.6, 39.98], [-2.66, 7.08, 38.83], [-3.27, 4.36, 38.72], [-4.95, 6.15, 37.56], [-6.97, 4.29, 37.55], [-3.42, 7.26, 36.99], [-2.75, 3.78, 36.96], [-2.52, 5.6, 36.41], [-4.57, 3.73, 36.37], [-6.25, 5.5, 35.19], [-4.24, 7.44, 35.08], [-1.86, 6.93, 34.07], [-3.79, 5.07, 34.14], [-3.03, 3.39, 33.37], [-3.63, 6.82, 33.4], [-6.25, 3.94, 32.59], [-5.39, 6.66, 32.67], [-2.88, 6.29, 31.64], [1.68, 3.65, 53.25], [0.01, 5.53, 52.15], [-1.97, 3.58, 52.16], [-1.25, 1.95, 51.35], [-5.84, 7.72, 51.55], [-0.29, 0.27, 50.97], [0.38, 2.97, 50.97], [-1.29, 4.8, 49.75], [-1.97, 2.12, 49.54], [0.42, 1.58, 48.46], [1.09, 4.33, 48.43], [-6.05, 7.29, 47.88], [-1.39, 1.5, 47.82], [-1.18, 3.31, 47.24], [-0.52, 6.08, 47.23], [-0.86, 0.92, 46.08], [1.21, 2.84, 45.96], [-0.47, 4.63, 44.81], [-2.49, 2.77, 44.79], [-1.61, 1.1, 44.21], [-6.3, 6.9, 44.21], [1.94, 4.07, 43.62], [-0.08, 2.2, 43.61], [-1.76, 4.0, 42.45], [0.31, 5.92, 42.34], [-0.03, 0.75, 41.19], [0.62, 3.53, 41.17], [-6.53, 6.5, 40.59], [0.83, 5.34, 40.58], [-1.64, 2.51, 40.0], [-0.98, 5.28, 39.98], [1.36, 4.76, 38.83], [0.75, 2.04, 38.72], [-0.93, 3.83, 37.56], [-2.96, 1.97, 37.55], [0.6, 4.94, 36.98], [-6.77, 6.1, 36.96], [1.49, 3.28, 36.39], [-0.55, 1.41, 36.38], [-2.22, 3.19, 35.2], [-0.23, 5.12, 35.08], [2.17, 4.62, 34.13], [0.23, 2.76, 34.04], [-7.03, 5.7, 33.36], [0.42, 4.54, 33.39], [-2.16, 1.7, 32.74], [-1.32, 4.33, 32.57], [1.13, 3.92, 31.65]], "relaxed_positions_A": [[-0.2, 0.28, 7.52], [0.03, 4.68, 7.67], [-1.34, 2.37, 7.67], [-2.44, 4.54, 7.48], [-4.18, 2.43, 7.67], [-5.83, 6.07, 7.23], [-5.38, 6.21, 8.86], [-2.77, 1.64, 8.42], [-1.24, 0.77, 9.87], [-5.22, 7.86, 9.47], [-6.65, 5.49, 9.86], [-0.08, 3.2, 9.69], [-3.94, 5.4, 9.48], [-2.68, 3.12, 9.85], [-1.34, 5.43, 9.86], [-5.25, 3.05, 9.79], [-0.02, 0.05, 10.92], [-2.62, 4.62, 10.88], [-5.37, 6.19, 12.08], [-4.05, 8.48, 11.94], [0.01, 1.52, 12.08], [1.35, 3.79, 11.95], [-2.65, 1.54, 11.92], [-1.34, 3.87, 12.04], [-2.74, 6.2, 11.96], [-4.07, 3.92, 11.95], [-5.36, 3.09, 13.09], [0.0, 3.09, 13.09], [1.34, 2.32, 14.18], [-5.36, 4.64, 14.18], [-4.02, 6.96, 14.18], [-8.04, 4.64, 14.18], [-4.02, 2.32, 14.18], [0.0, 4.64, 14.18], [-1.34, 2.32, 14.18], [-2.68, 4.64, 14.18], [-5.36, 6.19, 15.28], [-2.68, 1.55, 15.28], [-5.36, 3.09, 16.37], [-4.02, 5.41, 16.37], [-5.36, 7.73, 16.37], [-6.7, 5.41, 16.37], [0.0, 3.09, 16.37], [1.34, 5.41, 16.37], [-2.68, 3.09, 16.37], [-1.34, 5.41, 16.37], [-2.68, 4.64, 17.47], [0.0, 0.0, 17.47], [-6.7, 3.87, 18.56], [-2.68, 6.19, 18.56], [-4.02, 3.87, 18.56], [-5.36, 6.19, 18.56], [-1.34, 3.87, 18.56], [0.0, 1.55, 18.56], [1.34, 3.87, 18.56], [-2.68, 1.55, 18.56], [-5.36, 3.09, 19.65], [0.0, 3.09, 19.65], [-2.68, 4.64, 20.75], [-4.02, 2.32, 20.75], [-5.36, 4.64, 20.75], [-4.02, 6.96, 20.75], [0.0, 0.0, 20.75], [1.34, 2.32, 20.75], [0.0, 4.64, 20.75], [-1.34, 2.32, 20.75], [-2.68, 1.55, 21.84], [-5.36, 6.19, 21.84], [-4.02, 5.41, 22.93], [-2.68, 3.09, 22.93], [-1.34, 5.41, 22.93], [-5.36, 3.09, 22.93], [-1.34, 0.77, 22.93], [-5.36, 7.73, 22.93], [-6.7, 5.41, 22.93], [0.0, 3.09, 22.93], [-2.68, 4.64, 24.03], [0.0, 0.0, 24.03], [-2.68, 1.55, 25.12], [-1.34, 3.87, 25.12], [-2.68, 6.19, 25.12], [-4.02, 3.87, 25.12], [-5.36, 6.19, 25.12], [-6.7, 3.87, 25.12], [0.0, 1.55, 25.12], [1.34, 3.87, 25.12], [-0.03, 3.1, 26.24], [-5.37, 3.13, 26.24], [-1.36, 6.99, 27.4], [-0.06, 4.65, 27.32], [-1.35, 2.3, 27.25], [-2.67, 4.65, 27.25], [1.32, 2.35, 27.4], [-5.35, 4.68, 27.24], [-4.04, 7.01, 27.32], [0.0, -0.0, 27.25], [-0.03, 6.2, 28.45], [-5.37, 6.22, 28.45], [0.04, 3.1, 29.55], [1.43, 5.35, 29.35], [-2.44, 3.16, 29.44], [-1.25, 5.47, 29.6], [-5.34, 3.07, 29.56], [-3.92, 5.34, 29.34], [-5.34, 7.63, 29.6], [-6.64, 5.2, 29.42], [-0.01, 0.12, 30.43], [-2.78, 4.6, 30.46], [0.16, 1.41, 31.52], [-3.83, 3.8, 31.54], [-2.39, 5.97, 53.16], [-4.06, 7.85, 52.06], [-6.04, 5.9, 52.07], [-5.31, 4.27, 51.26], [-1.87, 5.4, 51.46], [-4.36, 2.59, 50.88], [-3.69, 5.29, 50.88], [-5.35, 7.12, 49.66], [-6.04, 4.44, 49.45], [-3.65, 3.9, 48.37], [-2.98, 6.65, 48.34], [-2.08, 4.97, 47.79], [-5.45, 3.82, 47.73], [-5.24, 5.63, 47.15], [-4.59, 8.4, 47.14], [-4.93, 3.24, 45.99], [-2.85, 5.16, 45.87], [-4.54, 6.95, 44.72], [-6.56, 5.09, 44.7], [-5.68, 3.42, 44.12], [-2.33, 4.58, 44.12], [-2.12, 6.39, 43.53], [-4.15, 4.52, 43.52], [-5.83, 6.32, 42.36], [-3.75, 8.24, 42.25], [-4.1, 3.07, 41.1], [-3.44, 5.85, 41.08], [-2.56, 4.18, 40.5], [-3.23, 7.66, 40.49], [-5.7, 4.83, 39.91], [-5.05, 7.6, 39.89], [-2.71, 7.08, 38.74], [-3.32, 4.36, 38.63], [-5.0, 6.15, 37.47], [-7.02, 4.29, 37.46], [-3.47, 7.26, 36.87], [-2.79, 3.78, 36.88], [-2.56, 5.6, 36.34], [-4.61, 3.74, 36.3], [-6.29, 5.51, 35.12], [-4.3, 7.46, 35.0], [-1.91, 6.99, 34.0], [-3.75, 5.07, 34.06], [-3.07, 3.38, 33.28], [-3.68, 6.82, 33.3], [-6.42, 3.94, 32.46], [-5.43, 6.58, 32.59], [-2.9, 6.25, 31.58], [1.63, 3.65, 53.16], [-0.04, 5.53, 52.06], [-2.02, 3.58, 52.07], [-1.3, 1.95, 51.26], [-5.89, 7.72, 51.46], [-0.34, 0.27, 50.88], [0.33, 2.97, 50.88], [-1.34, 4.8, 49.66], [-2.02, 2.12, 49.45], [0.37, 1.58, 48.37], [1.04, 4.33, 48.34], [-6.1, 7.29, 47.79], [-1.44, 1.5, 47.73], [-1.22, 3.31, 47.15], [-0.57, 6.08, 47.14], [-0.91, 0.92, 45.99], [1.16, 2.84, 45.87], [-0.52, 4.63, 44.72], [-2.54, 2.77, 44.7], [-1.66, 1.1, 44.12], [-6.35, 6.9, 44.12], [1.89, 4.07, 43.53], [-0.13, 2.2, 43.52], [-1.81, 4.0, 42.36], [0.26, 5.92, 42.25], [-0.08, 0.75, 41.1], [0.58, 3.53, 41.08], [-6.58, 6.5, 40.5], [0.78, 5.34, 40.49], [-1.69, 2.51, 39.91], [-1.03, 5.28, 39.89], [1.31, 4.76, 38.74], [0.7, 2.04, 38.63], [-0.98, 3.83, 37.47], [-3.0, 1.97, 37.46], [0.54, 4.94, 36.86], [-6.81, 6.1, 36.88], [1.44, 3.28, 36.33], [-0.6, 1.42, 36.31], [-2.27, 3.18, 35.12], [-0.31, 5.12, 34.99], [2.11, 4.68, 34.07], [0.21, 2.77, 33.97], [-7.09, 5.72, 33.27], [0.38, 4.55, 33.29], [-2.23, 1.71, 32.64], [-1.37, 4.29, 32.41], [1.21, 3.96, 31.59]], "largest_force_eV_per_A": 0.057}, "notes_on_the_results": {"warnings": ["The slab of SrMnO₃ carries a field, by which its levels are put 0.37 eV higher at the interface than in its middle. The values are less sure for that.", "Alone, the slab of SrMnO₃ has states deep in its gap, as a face that isn't fully reconstructed does. Its bare levels, the dipole and the work may therefore be far from a real surface's, and so may the line-up where the crystals hardly bond.", "ZnPdF₆'s bare levels, and so the dipole, are those of its partly filled plane, and may be far from a real surface's. So may the line-up, where the crystals hardly bond.", "The joined cell has next to no gap in r²SCAN, so the offsets depend on how the states there are filled.", "The joined cell has rearranged, moving an atom of O in SrMnO₃ by 2.5 Å, and another search could end elsewhere.", "Alone, the slab of SrMnO₃ has rearranged, moving an atom of Sr by 2.8 Å. Its bare levels are that slab's, and the work is measured against it."]}, "run_times": ["structure search with the learned potential PET-MAD and D3 (206 atoms): 1,223 s on 16 vCPUs (AMD EPYC).", "r²SCAN+rVV10 potentials and edges of a bulk crystal in our DFT code, 2 runs (8 to 10 atoms): 8 to 9 s each on 16 vCPUs (AMD EPYC).", "HSE06 band edges of a bulk crystal in our DFT code, 2 runs (8 to 10 atoms): 10 to 15 s each on 16 vCPUs (AMD EPYC).", "r²SCAN+rVV10 relaxation of a slab in our DFT code, 9 runs (96 to 206 atoms): 191 to 6,867 s each on 16 vCPUs (Intel Xeon).", "r²SCAN+rVV10 single point of a slab in our DFT code, 5 runs (96 to 206 atoms): 128 to 2,510 s each on 16 vCPUs (Intel Xeon)."]}